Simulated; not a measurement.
{"material": "F-43m AlAs(110) on Cmc2₁ Ag₂GeS₃(100)", "family": "junctions of semiconductors and insulators", "design": {"substrate": "Ag2GeS3", "film": "AlAs", "fit": 1}, "method": "One abrupt interface between two stoichiometric slabs in vacuum, at 0 K, with the film strained to the substrate. Indices are on the axes of each space group's standard setting. Each crystal was relaxed beforehand in r²SCAN+rVV10 in VASP. The learned potential PET-MAD ranked its faces and endings, and with D3 chose the arrangement, and but for magnetic metals and some other magnets set the film's thinning and inner displacements and each slab's far face, which DFT holds as they are. r²SCAN+rVV10 in our DFT code (PAW, 480 eV, dipole correction) relaxed up to 6 Å on each side of the interface, and the same atoms of each slab alone, for up to three pairs of endings. The values are those of the pair with the highest work of separation less the cost of its two cuts, which is the potential's less what the bare slabs gain in DFT. Band edges are those of the unstrained bulk crystals in HSE06, plus any spin–orbit shift from r²SCAN in VASP, lined up by the atoms' potentials in each slab's middle, and followed to the interface along any field there.", "check_against_measurements": {"summary": "The valence offsets were compared with published measurements on 103 pairs, whatever face was measured, and the conduction offsets on 40, many of them derived from measured gaps. They were 0.91 and 0.93 eV off (root mean square). Half of the valence offsets were within 0.38 eV, but 19 missed by over 1 eV, and the worst by 3.9 eV. Sorted afterwards, those with a face that is said to be made neutral by a partly filled plane, or with a warning of a field, did no better than predicting no change, and those with a gap of over 6 eV were about 1.2 eV off. The work and the dipole are unchecked. About a fifth of the library was added after this comparison: most of its magnets, ordered alloys and semimetals, every crystal of over 24 atoms, and those with Pr, Nd or a noble gas.", "properties": {"valence offset": {"bar": "missed, with a mean error in a change of 0.92 eV, against a bar of 0.35 and 1.76 for predicting no change", "least_change_taken_as_resolved": "0.95 eV"}, "conduction offset": {"bar": "missed, with a mean error in a change of 0.70 eV, against a bar of 0.35 and 1.42 for predicting no change", "least_change_taken_as_resolved": "0.95 eV"}}}, "known_limit": "Our DFT code often warns that a k-mesh, which is shifted off Γ, lacks the crystal's symmetry. For 107 bulk crystals with that warning, the HSE06 gaps were within 0.1 eV of VASP's. Its effect on the slabs is untested.", "warnings": ["Nothing tests how far the two crystals would react in time, or whether this interface could be grown. Other faces, endings or oxygen contents can give very different values."], "caution": "Some of these results are doubtful; see the notes after them.", "substrate": {"formula": "Ag2GeS3", "space_group": "Cmc2_1", "lattice_lengths_A": [11.71, 6.995, 6.43], "face": "(100)", "cells_in_the_ending": 1, "outer_planes_before_relaxing": "Ag₂S₂, Ge₂S₂ at 1.8 Å", "on_the_relaxed_bare_face": "each element's outermost atom lies at a depth of 0.0 Å for S, 0.7 Å for Ag and 1.9 Å for Ge", "hse06_gap_eV": 1.62, "r2scan_rvv10_gap_without_spin_orbit_coupling_eV": 0.92, "spin_orbit_coupling_included": true, "bare_ionisation_energy_eV": 6.19, "bare_electron_affinity_eV": 4.57}, "film": {"formula": "AlAs", "space_group": "F-43m", "lattice_lengths_A": [5.667, 5.667, 5.667], "face": "(110)", "cells_in_the_ending": 1, "outer_planes_before_relaxing": "AlAs, AlAs at 2.0 Å", "on_the_relaxed_bare_face": "each element's outermost atom lies at a depth of 0.0 Å for As and 0.7 Å for Al", "note": "The lattice lengths are the unstrained crystal's, and the bare levels the strained film's.", "hse06_gap_eV": 1.98, "r2scan_rvv10_gap_without_spin_orbit_coupling_eV": 1.76, "spin_orbit_coupling_included": true, "bare_ionisation_energy_eV": 5.73, "bare_electron_affinity_eV": 3.75}, "fit": "6 cells of AlAs(110) on 3 of Ag₂GeS₃(100), with [1-1-2] along [010], in 134.9 Å² and 252 atoms; the film is strained by +0.8% and −1.7% in the plane and +0.3% along its normal", "values": {"valence_offset_eV": 0.58, "conduction_offset_eV": 0.94, "work_of_separation_J_per_m2": 0.54, "shortest_distance_across_A": 2.29, "interface_dipole_eV": 0.12, "alignment": "staggered (type II), with the lower conduction edge in Ag₂GeS₃ and the higher valence edge in AlAs"}, "standard_errors": {}, "definitions": {"valence_offset_eV": "The film's valence edge less the substrate's.", "conduction_offset_eV": "The film's conduction edge less the substrate's.", "work_of_separation_J_per_m2": "The energy to part the interface into two relaxed slabs, with the film still strained.", "shortest_distance_across_A": "The shortest distance between an atom of the substrate and one of the film.", "interface_dipole_eV": "How far joining raises the film's levels against the substrate's, from where a common vacuum level puts them."}, "search": ["the learned potential PET-MAD, with D3's dispersion, relaxed 32 placings, and has a work of separation of 0.58 J/m² for this one", "Ag₂GeS₃ ends, before relaxing and in one cell of its face, in Ag₂S₂, Ge₂S₂ at 1.8 Å", "AlAs ends, before relaxing and in one cell of its face, in AlAs, AlAs at 2.0 Å"], "other_endings": [], "bonding": "shortest distance across 2.29 Å (Al–S, the film's atom first); contacts within 1.17 times their covalent radii and 0.7 Å of both atoms' shortest: Al–S 3.7 per nm² at 2.29–2.39 Å, As–Ag 4.4 per nm² at 2.46–2.70 Å, Al–Ag 0.7 per nm² at 2.71 Å", "structure": {"cell_A": [[0.0, 6.995, 0.0], [-19.291, 0.0, 0.0], [0.0, 0.0, 53.76]], "symbols": "S S Ag Ag Ge Ge S S Ag Ag S S S S Ag Ag Ge Ge S S Ag Ag S S S S Ag Ag Ge Ge S S Ag Ag S S S S Ag Ag Ge Ge S S Ag Ag S S S S Ag Ag Ge Ge S S Ag Ag S S S S Ag Ag Ge Ge S S Ag Ag S S S S Ag Ag Ge Ge S S Ag Ag S S S S Ag Ag Ge Ge S S Ag Ag S S S S Ag Ag Ge Ge S S Ag Ag S S S S Ag Ag Ge Ge S S Ag Ag S S S S Ag Ag Ge Ge S S Ag Ag S S S S Ag Ag Ge Ge S S Ag Ag S S Al As Al As Al As Al As Al As Al As Al As Al As Al As Al As Al As Al As Al As Al As Al As Al As Al As Al As Al As Al As Al As Al As Al As Al As Al As Al As Al As Al As Al As Al As Al As Al As Al As Al As Al As Al As Al As Al As Al As Al As Al As Al As Al As Al As Al As Al As Al As Al As Al As Al As Al As Al As Al As Al As", "substrate_atoms": 144, "positions_from_the_learned_potential_A": [[-12.13, 2.04, 7.1], [-8.92, 4.96, 7.1], [-9.84, 2.77, 7.75], [-6.64, 4.23, 7.75], [-9.44, 5.89, 8.98], [-12.65, 1.11, 8.98], [-11.76, 6.01, 9.05], [-8.55, 0.99, 9.06], [-6.42, 4.48, 10.83], [-9.64, 2.52, 10.83], [-8.9, 4.89, 10.85], [-12.12, 2.11, 10.85], [-12.15, 5.64, 13.02], [-8.93, 1.36, 13.02], [-9.65, 5.96, 13.06], [-6.44, 1.04, 13.06], [-9.46, 2.38, 14.87], [-12.68, 4.62, 14.87], [-11.8, 2.51, 14.87], [-8.59, 4.49, 14.87], [-6.44, 1.04, 16.67], [-9.65, 5.96, 16.67], [-8.93, 1.36, 16.71], [-12.15, 5.64, 16.71], [-12.15, 2.14, 18.87], [-8.93, 4.86, 18.87], [-9.65, 2.46, 18.92], [-6.44, 4.53, 18.92], [-9.46, 5.87, 20.72], [-12.68, 1.12, 20.72], [-11.8, 6.01, 20.72], [-8.59, 0.99, 20.72], [-6.44, 4.53, 22.52], [-9.65, 2.46, 22.52], [-8.93, 4.86, 22.57], [-12.15, 2.14, 22.57], [-12.03, 5.21, 24.94], [-8.73, 1.25, 24.65], [-9.74, 6.04, 24.69], [-6.17, 1.17, 24.89], [-9.49, 2.1, 26.49], [-12.65, 3.85, 26.54], [-11.76, 1.8, 26.41], [-8.69, 4.29, 26.35], [-6.42, 1.43, 28.52], [-9.82, 4.84, 28.44], [-8.87, 0.94, 28.24], [-12.29, 4.6, 28.6], [-5.7, 2.04, 7.1], [-2.49, 4.96, 7.1], [-3.41, 2.77, 7.75], [-0.21, 4.23, 7.75], [-3.01, 5.89, 8.98], [-6.22, 1.11, 8.98], [-5.33, 6.01, 9.05], [-2.12, 0.99, 9.06], [-19.28, 4.48, 10.83], [-3.21, 2.52, 10.83], [-2.47, 4.89, 10.85], [-5.69, 2.11, 10.85], [-5.72, 5.64, 13.02], [-2.5, 1.36, 13.02], [-3.22, 5.96, 13.06], [-0.01, 1.04, 13.06], [-3.03, 2.38, 14.87], [-6.25, 4.62, 14.87], [-5.37, 2.51, 14.87], [-2.15, 4.49, 14.87], [-0.01, 1.04, 16.67], [-3.22, 5.96, 16.67], [-2.5, 1.36, 16.71], [-5.72, 5.64, 16.71], [-5.72, 2.14, 18.87], [-2.5, 4.86, 18.87], [-3.22, 2.46, 18.92], [-0.01, 4.53, 18.92], [-3.03, 5.87, 20.72], [-6.25, 1.12, 20.72], [-5.37, 6.01, 20.72], [-2.15, 0.99, 20.72], [-0.01, 4.53, 22.52], [-3.22, 2.46, 22.52], [-2.5, 4.86, 22.57], [-5.72, 2.14, 22.57], [-5.85, 5.72, 24.72], [-2.39, 2.0, 24.99], [-3.44, 6.77, 24.16], [-19.27, 1.39, 24.89], [-3.08, 3.35, 26.56], [-6.41, 4.76, 26.59], [-5.33, 2.78, 26.6], [-2.63, 5.54, 26.26], [-18.79, 3.61, 28.24], [-3.25, 5.84, 28.75], [-2.25, 3.38, 28.64], [-5.79, 5.96, 28.39], [-18.56, 2.04, 7.1], [-15.35, 4.96, 7.1], [-16.27, 2.77, 7.75], [-13.07, 4.23, 7.75], [-15.87, 5.89, 8.98], [-19.08, 1.11, 8.98], [-18.19, 6.01, 9.05], [-14.98, 0.99, 9.06], [-12.85, 4.48, 10.83], [-16.07, 2.52, 10.83], [-15.33, 4.89, 10.85], [-18.55, 2.11, 10.85], [-18.58, 5.64, 13.02], [-15.36, 1.36, 13.02], [-16.08, 5.96, 13.06], [-12.87, 1.04, 13.06], [-15.89, 2.38, 14.87], [-19.11, 4.62, 14.87], [-18.23, 2.51, 14.87], [-15.02, 4.49, 14.87], [-12.87, 1.04, 16.67], [-16.08, 5.96, 16.67], [-15.36, 1.36, 16.71], [-18.58, 5.64, 16.71], [-18.58, 2.14, 18.87], [-15.36, 4.86, 18.87], [-16.08, 2.46, 18.92], [-12.87, 4.53, 18.92], [-15.89, 5.87, 20.72], [-19.11, 1.12, 20.72], [-18.23, 6.01, 20.72], [-15.02, 0.99, 20.72], [-12.87, 4.53, 22.52], [-16.08, 2.46, 22.52], [-15.36, 4.86, 22.57], [-18.58, 2.14, 22.57], [-18.87, 5.95, 24.8], [-15.48, 0.64, 24.39], [-16.48, 5.26, 24.99], [-12.99, 0.55, 24.44], [-16.0, 1.57, 26.28], [-0.28, 5.72, 26.91], [-17.74, 2.94, 26.08], [-14.81, 3.6, 26.2], [-13.26, 0.08, 28.29], [-16.07, 4.78, 28.14], [-15.69, 0.28, 28.05], [-19.26, 0.75, 28.01], [-6.75, 4.96, 45.97], [-5.82, 2.85, 46.66], [-6.48, 1.83, 44.53], [-5.71, 6.49, 44.41], [-6.5, 5.3, 42.41], [-5.72, 2.96, 42.45], [-6.49, 1.82, 40.42], [-5.71, 6.48, 40.42], [-6.49, 5.32, 38.41], [-5.71, 2.99, 38.41], [-6.49, 1.82, 36.4], [-5.71, 6.48, 36.4], [-6.5, 5.29, 34.41], [-5.7, 2.97, 34.44], [-6.47, 1.77, 32.44], [-5.7, 6.43, 32.42], [-6.51, 5.15, 30.46], [-5.74, 2.87, 30.46], [-9.96, 0.3, 45.97], [-9.03, 5.18, 46.66], [-9.7, 4.16, 44.53], [-8.92, 1.83, 44.41], [-9.71, 0.64, 42.41], [-8.94, 5.29, 42.45], [-9.7, 4.15, 40.42], [-8.92, 1.82, 40.42], [-9.7, 0.65, 38.41], [-8.92, 5.32, 38.41], [-9.7, 4.15, 36.4], [-8.92, 1.82, 36.4], [-9.71, 0.7, 34.37], [-8.93, 5.36, 34.46], [-9.71, 4.21, 32.47], [-8.9, 1.91, 32.4], [-9.72, 0.72, 30.42], [-8.87, 5.45, 30.62], [-16.39, 4.96, 45.97], [-15.46, 2.85, 46.66], [-16.13, 1.83, 44.53], [-15.35, 6.49, 44.41], [-16.14, 5.3, 42.41], [-15.37, 2.96, 42.45], [-16.13, 1.82, 40.42], [-15.35, 6.48, 40.42], [-16.13, 5.32, 38.41], [-15.35, 2.99, 38.41], [-16.13, 1.82, 36.4], [-15.35, 6.48, 36.4], [-16.12, 5.36, 34.37], [-15.39, 3.01, 34.34], [-16.18, 1.95, 32.22], [-15.29, 6.65, 32.41], [-16.26, 5.13, 30.85], [-15.36, 3.04, 30.14], [-13.18, 2.63, 45.97], [-12.25, 0.52, 46.66], [-12.91, 6.49, 44.53], [-12.14, 4.16, 44.41], [-12.93, 2.97, 42.41], [-12.15, 0.63, 42.45], [-12.92, 6.48, 40.42], [-12.14, 4.15, 40.42], [-12.92, 2.98, 38.41], [-12.14, 0.66, 38.41], [-12.92, 6.48, 36.4], [-12.14, 4.15, 36.4], [-12.95, 3.06, 34.35], [-12.14, 0.74, 34.43], [-12.85, 6.68, 32.34], [-12.14, 4.33, 32.39], [-12.95, 3.18, 30.39], [-12.1, 0.91, 30.37], [-0.32, 0.3, 45.97], [-18.68, 5.18, 46.66], [-0.05, 4.16, 44.53], [-18.57, 1.83, 44.41], [-0.07, 0.64, 42.41], [-18.58, 5.29, 42.45], [-0.06, 4.15, 40.42], [-18.57, 1.82, 40.42], [-0.06, 0.65, 38.41], [-18.57, 5.32, 38.41], [-0.06, 4.15, 36.4], [-18.57, 1.82, 36.4], [-0.01, 0.61, 34.33], [-18.56, 5.25, 34.36], [-0.08, 3.98, 32.39], [-18.59, 1.67, 32.2], [-0.24, 0.31, 30.21], [-18.59, 5.07, 30.38], [-3.53, 2.63, 45.97], [-2.6, 0.52, 46.66], [-3.27, 6.49, 44.53], [-2.49, 4.16, 44.41], [-3.28, 2.97, 42.41], [-2.51, 0.63, 42.45], [-3.27, 6.48, 40.42], [-2.49, 4.15, 40.42], [-3.27, 2.98, 38.41], [-2.49, 0.66, 38.41], [-3.27, 6.48, 36.4], [-2.49, 4.15, 36.4], [-3.27, 2.91, 34.42], [-2.45, 0.6, 34.44], [-3.28, 6.32, 32.54], [-2.5, 4.0, 32.4], [-3.36, 2.66, 30.5], [-2.6, 0.4, 30.56]], "relaxed_positions_A": [[-12.13, 2.04, 7.1], [-8.92, 4.96, 7.1], [-9.84, 2.77, 7.75], [-6.64, 4.23, 7.75], [-9.44, 5.89, 8.98], [-12.65, 1.11, 8.98], [-11.76, 6.01, 9.05], [-8.55, 0.99, 9.06], [-6.42, 4.48, 10.83], [-9.64, 2.52, 10.83], [-8.9, 4.89, 10.85], [-12.12, 2.11, 10.85], [-12.15, 5.64, 13.02], [-8.93, 1.36, 13.02], [-9.65, 5.96, 13.06], [-6.44, 1.04, 13.06], [-9.46, 2.38, 14.87], [-12.68, 4.62, 14.87], [-11.8, 2.51, 14.87], [-8.59, 4.49, 14.87], [-6.44, 1.04, 16.67], [-9.65, 5.96, 16.67], [-8.93, 1.36, 16.71], [-12.15, 5.64, 16.71], [-12.15, 2.14, 18.87], [-8.93, 4.86, 18.87], [-9.65, 2.46, 18.92], [-6.44, 4.53, 18.92], [-9.46, 5.87, 20.72], [-12.68, 1.12, 20.72], [-11.8, 6.01, 20.72], [-8.59, 0.99, 20.72], [-6.44, 4.53, 22.52], [-9.65, 2.46, 22.52], [-8.93, 4.86, 22.57], [-12.15, 2.14, 22.57], [-12.04, 5.23, 24.94], [-8.75, 1.25, 24.63], [-9.71, 6.02, 24.72], [-6.21, 1.18, 24.93], [-9.5, 2.1, 26.48], [-12.66, 3.86, 26.52], [-11.78, 1.8, 26.42], [-8.66, 4.28, 26.37], [-6.49, 1.43, 28.57], [-9.85, 4.71, 28.44], [-8.9, 0.86, 28.19], [-12.31, 4.62, 28.59], [-5.7, 2.04, 7.1], [-2.49, 4.96, 7.1], [-3.41, 2.77, 7.75], [-0.21, 4.23, 7.75], [-3.01, 5.89, 8.98], [-6.22, 1.11, 8.98], [-5.33, 6.01, 9.05], [-2.12, 0.99, 9.06], [-19.28, 4.48, 10.83], [-3.21, 2.52, 10.83], [-2.47, 4.89, 10.85], [-5.69, 2.11, 10.85], [-5.72, 5.64, 13.02], [-2.5, 1.36, 13.02], [-3.22, 5.96, 13.06], [-0.01, 1.04, 13.06], [-3.03, 2.38, 14.87], [-6.25, 4.62, 14.87], [-5.37, 2.51, 14.87], [-2.15, 4.49, 14.87], [-0.01, 1.04, 16.67], [-3.22, 5.96, 16.67], [-2.5, 1.36, 16.71], [-5.72, 5.64, 16.71], [-5.72, 2.14, 18.87], [-2.5, 4.86, 18.87], [-3.22, 2.46, 18.92], [-0.01, 4.53, 18.92], [-3.03, 5.87, 20.72], [-6.25, 1.12, 20.72], [-5.37, 6.01, 20.72], [-2.15, 0.99, 20.72], [-0.01, 4.53, 22.52], [-3.22, 2.46, 22.52], [-2.5, 4.86, 22.57], [-5.72, 2.14, 22.57], [-5.83, 5.71, 24.74], [-2.41, 1.92, 24.99], [-3.47, 6.71, 24.19], [-19.31, 1.27, 24.81], [-3.04, 3.25, 26.61], [-6.38, 4.73, 26.62], [-5.3, 2.75, 26.64], [-2.55, 5.44, 26.25], [-18.47, 3.75, 28.26], [-3.28, 5.8, 28.74], [-2.19, 3.36, 28.68], [-5.78, 5.97, 28.38], [-18.56, 2.04, 7.1], [-15.35, 4.96, 7.1], [-16.27, 2.77, 7.75], [-13.07, 4.23, 7.75], [-15.87, 5.89, 8.98], [-19.08, 1.11, 8.98], [-18.19, 6.01, 9.05], [-14.98, 0.99, 9.06], [-12.85, 4.48, 10.83], [-16.07, 2.52, 10.83], [-15.33, 4.89, 10.85], [-18.55, 2.11, 10.85], [-18.58, 5.64, 13.02], [-15.36, 1.36, 13.02], [-16.08, 5.96, 13.06], [-12.87, 1.04, 13.06], [-15.89, 2.38, 14.87], [-19.11, 4.62, 14.87], [-18.23, 2.51, 14.87], [-15.02, 4.49, 14.87], [-12.87, 1.04, 16.67], [-16.08, 5.96, 16.67], [-15.36, 1.36, 16.71], [-18.58, 5.64, 16.71], [-18.58, 2.14, 18.87], [-15.36, 4.86, 18.87], [-16.08, 2.46, 18.92], [-12.87, 4.53, 18.92], [-15.89, 5.87, 20.72], [-19.11, 1.12, 20.72], [-18.23, 6.01, 20.72], [-15.02, 0.99, 20.72], [-12.87, 4.53, 22.52], [-16.08, 2.46, 22.52], [-15.36, 4.86, 22.57], [-18.58, 2.14, 22.57], [-18.78, 5.86, 24.85], [-15.46, 0.73, 24.4], [-16.35, 5.33, 24.98], [-12.98, 0.58, 24.45], [-16.02, 1.62, 26.29], [-0.27, 5.73, 26.92], [-17.83, 2.87, 26.06], [-14.84, 3.65, 26.19], [-13.31, 0.11, 28.29], [-15.77, 4.91, 28.21], [-15.75, 0.41, 28.1], [-19.4, 0.71, 27.98], [-6.77, 4.97, 45.98], [-5.84, 2.86, 46.67], [-6.5, 1.84, 44.54], [-5.73, 6.5, 44.42], [-6.52, 5.31, 42.42], [-5.74, 2.97, 42.46], [-6.51, 1.82, 40.43], [-5.73, 6.49, 40.43], [-6.51, 5.32, 38.42], [-5.73, 2.99, 38.42], [-6.51, 1.82, 36.41], [-5.73, 6.49, 36.41], [-6.53, 5.3, 34.42], [-5.72, 2.98, 34.44], [-6.48, 1.79, 32.45], [-5.73, 6.44, 32.42], [-6.51, 5.17, 30.47], [-5.75, 2.89, 30.45], [-9.98, 0.31, 45.98], [-9.05, 5.19, 46.67], [-9.72, 4.17, 44.54], [-8.94, 1.83, 44.42], [-9.73, 0.64, 42.42], [-8.96, 5.3, 42.46], [-9.72, 4.16, 40.43], [-8.94, 1.83, 40.43], [-9.72, 0.66, 38.42], [-8.94, 5.32, 38.42], [-9.72, 4.16, 36.41], [-8.94, 1.83, 36.41], [-9.72, 0.7, 34.38], [-8.96, 5.36, 34.46], [-9.72, 4.22, 32.46], [-8.92, 1.91, 32.4], [-9.72, 0.72, 30.41], [-8.88, 5.45, 30.58], [-16.41, 4.97, 45.98], [-15.48, 2.86, 46.67], [-16.15, 1.84, 44.54], [-15.37, 6.5, 44.42], [-16.16, 5.31, 42.42], [-15.39, 2.97, 42.46], [-16.15, 1.82, 40.43], [-15.37, 6.49, 40.43], [-16.15, 5.32, 38.42], [-15.37, 2.99, 38.42], [-16.15, 1.82, 36.41], [-15.37, 6.49, 36.41], [-16.14, 5.37, 34.39], [-15.4, 3.02, 34.34], [-16.21, 1.97, 32.25], [-15.3, 6.69, 32.43], [-16.25, 5.18, 30.86], [-15.4, 3.06, 30.14], [-13.2, 2.64, 45.98], [-12.27, 0.52, 46.67], [-12.93, 6.5, 44.54], [-12.16, 4.17, 44.42], [-12.95, 2.97, 42.42], [-12.17, 0.64, 42.46], [-12.94, 6.49, 40.43], [-12.16, 4.16, 40.43], [-12.94, 2.99, 38.42], [-12.16, 0.66, 38.42], [-12.94, 6.49, 36.41], [-12.16, 4.16, 36.41], [-12.96, 3.07, 34.36], [-12.16, 0.74, 34.43], [-12.85, 6.69, 32.35], [-12.16, 4.33, 32.38], [-12.97, 3.18, 30.38], [-12.11, 0.92, 30.36], [-0.34, 0.31, 45.98], [-18.7, 5.19, 46.67], [-0.07, 4.17, 44.54], [-18.59, 1.83, 44.42], [-0.09, 0.64, 42.42], [-18.6, 5.3, 42.46], [-0.08, 4.16, 40.43], [-18.59, 1.83, 40.43], [-0.08, 0.66, 38.42], [-18.59, 5.32, 38.42], [-0.08, 4.16, 36.41], [-18.59, 1.83, 36.41], [-0.04, 0.62, 34.35], [-18.58, 5.26, 34.35], [-0.12, 3.98, 32.4], [-18.62, 1.67, 32.19], [-0.3, 0.33, 30.23], [-18.6, 5.12, 30.4], [-3.55, 2.64, 45.98], [-2.62, 0.52, 46.67], [-3.29, 6.5, 44.54], [-2.51, 4.17, 44.42], [-3.3, 2.97, 42.42], [-2.53, 0.64, 42.46], [-3.29, 6.49, 40.43], [-2.51, 4.16, 40.43], [-3.29, 2.99, 38.42], [-2.51, 0.66, 38.42], [-3.29, 6.49, 36.41], [-2.51, 4.16, 36.41], [-3.29, 2.92, 34.44], [-2.47, 0.61, 34.45], [-3.31, 6.32, 32.55], [-2.53, 4.0, 32.4], [-3.38, 2.66, 30.51], [-2.65, 0.38, 30.55]], "largest_force_eV_per_A": 0.041}, "notes_on_the_results": {"warnings": ["The joined cell has next to no gap in r²SCAN, so the offsets depend on how the states there are filled.", "The joined cell has rearranged, moving an atom of Ag in Ag₂GeS₃ by 2.8 Å, and another search could end elsewhere."]}, "run_times": ["structure search with the learned potential PET-MAD and D3 (252 atoms): 761 s on 16 vCPUs (AMD EPYC).", "r²SCAN+rVV10 potentials and edges of a bulk crystal in our DFT code, 2 runs (2 to 12 atoms): 4 to 7 s each on 16 vCPUs (AMD EPYC).", "HSE06 band edges of a bulk crystal in our DFT code, 2 runs (2 to 12 atoms): 6 to 14 s each on 16 vCPUs (AMD EPYC).", "r²SCAN+rVV10 relaxation of a slab in our DFT code, 3 runs (108 to 252 atoms): 160 to 2,116 s each on 16 vCPUs (AMD EPYC, Intel Xeon).", "r²SCAN+rVV10 single point of a slab in our DFT code (252 atoms): 575 s on 60 vCPUs (Intel Xeon).", "r²SCAN+rVV10 single point of a slab in our DFT code, 2 runs (108 to 144 atoms): 127 to 445 s each on 16 vCPUs (Intel Xeon)."]}